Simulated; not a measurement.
{"material": "P-4m2 InGaP₂(100) [zincblende (110)] on Fm-3m RbH(100)", "family": "junctions of semiconductors and insulators", "design": {"substrate": "RbH", "film": "InGaP2", "fit": 1}, "method": "One abrupt interface between two stoichiometric slabs in vacuum, at 0 K, with the film strained to the substrate. Indices are on the axes of each space group's standard setting. Each crystal was relaxed beforehand in r²SCAN+rVV10 in VASP. The learned potential PET-MAD ranked its faces and endings, and with D3 chose the arrangement, and but for magnetic metals and some other magnets set the film's thinning and inner displacements and each slab's far face, which DFT holds as they are. r²SCAN+rVV10 in our DFT code (PAW, 480 eV, dipole correction) relaxed up to 6 Å on each side of the interface, and the same atoms of each slab alone, for up to three pairs of endings. The values are those of the pair with the highest work of separation less the cost of its two cuts, which is the potential's less what the bare slabs gain in DFT. Band edges are those of the unstrained bulk crystals in HSE06, plus any spin–orbit shift from r²SCAN in VASP, lined up by the atoms' potentials in each slab's middle, and followed to the interface along any field there.", "check_against_measurements": {"summary": "The valence offsets were compared with published measurements on 103 pairs, whatever face was measured, and the conduction offsets on 40, many of them derived from measured gaps. They were 0.91 and 0.93 eV off (root mean square). Half of the valence offsets were within 0.38 eV, but 19 missed by over 1 eV, and the worst by 3.9 eV. Sorted afterwards, those with a face that is said to be made neutral by a partly filled plane, or with a warning of a field, did no better than predicting no change, and those with a gap of over 6 eV were about 1.2 eV off. The work and the dipole are unchecked. About a fifth of the library was added after this comparison: most of its magnets, ordered alloys and semimetals, every crystal of over 24 atoms, and those with Pr, Nd or a noble gas.", "properties": {"valence offset": {"bar": "missed, with a mean error in a change of 0.92 eV, against a bar of 0.35 and 1.76 for predicting no change", "least_change_taken_as_resolved": "0.95 eV"}, "conduction offset": {"bar": "missed, with a mean error in a change of 0.70 eV, against a bar of 0.35 and 1.42 for predicting no change", "least_change_taken_as_resolved": "0.95 eV"}}}, "known_limit": "Our DFT code often warns that a k-mesh, which is shifted off Γ, lacks the crystal's symmetry. For 107 bulk crystals with that warning, the HSE06 gaps were within 0.1 eV of VASP's. Its effect on the slabs is untested.", "warnings": ["Under this face, InGaP₂'s ordered cell has planes with unlike shares of In and Ga, where a random alloy's are alike. So its bare levels and the values belong to this ordering and ending, and needn't be the alloy's.", "InGaP₂ is a small ordered cell, which stands for a crystal whose mixed atoms are usually disordered. Its gap and band edges may differ from a random one's by a few tenths of an eV.", "Nothing tests how far the two crystals would react in time, or whether this interface could be grown. Other faces, endings or oxygen contents can give very different values."], "caution": "Some of these results are doubtful; see the notes after them.", "substrate": {"formula": "RbH", "space_group": "Fm-3m", "lattice_lengths_A": [5.961, 5.961, 5.961], "face": "(100)", "cells_in_the_ending": 1, "outer_planes_before_relaxing": "RbH, RbH at 3.0 Å", "on_the_relaxed_bare_face": "each element's outermost atom lies at a depth of 0.0 Å for Rb and 0.1 Å for H", "hse06_gap_eV": 3.9, "r2scan_rvv10_gap_without_spin_orbit_coupling_eV": 3.24, "spin_orbit_coupling_included": true, "bare_ionisation_energy_eV": 3.98, "bare_electron_affinity_eV": 0.08}, "film": {"formula": "InGaP2", "space_group": "P-4m2", "lattice_lengths_A": [3.985, 3.985, 5.709], "face": "(100)", "cells_in_the_ending": 1, "outer_planes_before_relaxing": "InP, GaP at 2.0 Å", "on_the_relaxed_bare_face": "each element's outermost atom lies at a depth of 0.0 Å for P, 0.6 Å for In and 2.0 Å for Ga", "note": "The lattice lengths are the unstrained crystal's, and the bare levels the strained film's.", "hse06_gap_eV": 1.78, "r2scan_rvv10_gap_without_spin_orbit_coupling_eV": 1.39, "spin_orbit_coupling_included": true, "bare_ionisation_energy_eV": 5.51, "bare_electron_affinity_eV": 3.73}, "fit": "3 cells of InGaP₂(100) on 4 of RbH(100), with [001] along [001], in 71.1 Å² and 128 atoms; the film is strained by +4.4% and −0.3% in the plane and −1.5% along its normal", "values": {"valence_offset_eV": 1.35, "conduction_offset_eV": -0.77, "work_of_separation_J_per_m2": 0.65, "shortest_distance_across_A": 1.85, "interface_dipole_eV": 2.88, "alignment": "straddling (type I), with the lower conduction edge in InGaP₂ and the higher valence edge in InGaP₂"}, "standard_errors": {}, "definitions": {"valence_offset_eV": "The film's valence edge less the substrate's.", "conduction_offset_eV": "The film's conduction edge less the substrate's.", "work_of_separation_J_per_m2": "The energy to part the interface into two relaxed slabs, with the film still strained.", "shortest_distance_across_A": "The shortest distance between an atom of the substrate and one of the film.", "interface_dipole_eV": "How far joining raises the film's levels against the substrate's, from where a common vacuum level puts them."}, "search": ["the learned potential PET-MAD, with D3's dispersion, relaxed 32 placings of 2 pairs of endings, and has a work of separation of 0.55 J/m² for this one", "RbH ends, before relaxing and in one cell of its face, in RbH, RbH at 3.0 Å", "InGaP₂ ends, before relaxing and in one cell of its face, in InP, GaP at 2.0 Å", "InGaP₂'s indices are on its ordered cell's axes, and its (100) is the (110) face of its parent zincblende"], "other_endings": ["in the same DFT with InGaP₂ ending in GaP, InP at 2.0 Å, which ranks 0.11 J/m² behind: valence offset +0.25 eV, conduction offset −1.88 eV, dipole +2.07 eV and work of separation 0.54 J/m², with a bare ionisation energy of 5.81 eV for InGaP₂ and Ga–H nearest across (its joined cell's furthest atom, of H, moved 2.37 Å; less sure, for a rearranged joined cell and the start of a reaction or of mixing)"], "bonding": "shortest distance across 1.85 Å (In–H, the film's atom first); contacts within 1.17 times their covalent radii and 0.7 Å of both atoms' shortest: In–H 2.8 per nm² at 1.85–1.86 Å, P–Rb 8.4 per nm² at 3.30–3.60 Å, In–Rb 2.8 per nm² at 3.91–3.94 Å", "structure": {"cell_A": [[4.215, 4.215, 0.0], [-8.43, 8.43, 0.0], [0.0, 0.0, 56.0]], "symbols": "Rb H Rb H Rb H Rb H Rb H Rb H Rb H Rb H Rb H Rb H Rb H Rb H Rb H Rb H Rb H Rb H Rb H Rb H Rb H Rb H Rb H Rb H Rb H Rb H Rb H Rb H Rb H Rb H Ga P In P Ga P In P Ga P In P Ga P In P Ga P In P Ga P In P Ga P In P Ga P In P Ga P In P Ga P In P Ga P In P Ga P In P Ga P In P Ga P In P Ga P In P Ga P In P Ga P In P Ga P In P", "substrate_atoms": 56, "positions_from_the_learned_potential_A": [[-0.0, 8.43, 6.52], [-2.11, 6.32, 6.6], [-2.1, 6.33, 9.5], [-0.0, 8.43, 9.49], [-4.21, 4.21, 12.48], [-2.11, 6.32, 12.48], [-2.11, 6.32, 15.46], [-4.21, 4.21, 15.46], [-4.21, 4.21, 18.44], [-2.11, 6.32, 18.44], [-2.06, 6.28, 21.38], [-4.24, 4.25, 21.36], [0.19, 8.18, 25.07], [-2.15, 6.35, 24.1], [-4.22, 8.43, 6.52], [-2.11, 10.53, 6.6], [-6.31, 6.33, 9.5], [-4.22, 8.43, 9.49], [-4.21, 8.43, 12.48], [-6.32, 6.32, 12.48], [-6.32, 6.32, 15.46], [-4.21, 8.43, 15.46], [-4.21, 8.43, 18.44], [-6.32, 6.32, 18.44], [-2.12, 10.5, 21.31], [-4.24, 8.42, 21.46], [-4.36, 8.18, 24.41], [-2.37, 9.14, 26.14], [-4.22, 12.64, 6.52], [2.1, 2.1, 6.6], [-6.31, 10.55, 9.5], [4.21, 4.22, 9.49], [0.0, 0.0, 12.48], [2.11, 2.11, 12.48], [2.11, 2.11, 15.46], [0.0, 0.0, 15.46], [0.0, 0.0, 18.44], [2.11, 2.11, 18.44], [2.14, 2.2, 21.53], [-8.27, 8.43, 21.34], [-0.03, 0.41, 25.34], [-6.07, 10.68, 24.41], [-0.0, 4.21, 6.52], [2.1, 6.32, 6.6], [-2.1, 2.12, 9.5], [-0.0, 4.22, 9.49], [0.0, 4.21, 12.48], [-2.11, 2.11, 12.48], [-2.11, 2.11, 15.46], [0.0, 4.21, 15.46], [0.0, 4.21, 18.44], [-2.11, 2.11, 18.44], [2.14, 6.29, 21.46], [0.01, 4.19, 21.36], [-0.06, 4.24, 24.35], [2.08, 6.25, 24.29], [-1.07, 1.91, 48.8], [3.79, 3.96, 49.48], [2.7, 2.87, 47.41], [0.17, 3.15, 47.26], [-0.83, 2.16, 45.31], [3.83, 4.0, 45.37], [2.69, 2.87, 43.38], [0.16, 3.15, 43.38], [-0.81, 2.17, 41.42], [3.85, 4.02, 41.42], [2.69, 2.87, 39.45], [0.16, 3.15, 39.45], [-0.81, 2.17, 37.49], [3.85, 4.02, 37.49], [2.69, 2.87, 35.53], [0.16, 3.15, 35.53], [-0.81, 2.17, 33.57], [3.85, 4.02, 33.57], [2.7, 2.86, 31.62], [0.15, 3.12, 31.6], [-0.84, 2.13, 29.65], [3.86, 3.99, 29.58], [2.43, 2.52, 28.12], [0.05, 3.05, 27.62], [-3.88, 4.72, 48.8], [0.98, 6.77, 49.48], [-0.11, 5.68, 47.41], [-2.64, 5.96, 47.26], [-3.64, 4.97, 45.31], [1.02, 6.81, 45.37], [-0.12, 5.68, 43.38], [-2.65, 5.96, 43.38], [-3.62, 4.98, 41.42], [1.04, 6.83, 41.42], [-0.12, 5.68, 39.45], [-2.65, 5.96, 39.45], [-3.62, 4.98, 37.49], [1.04, 6.83, 37.49], [-0.12, 5.68, 35.53], [-2.65, 5.96, 35.53], [-3.62, 4.98, 33.57], [1.04, 6.83, 33.57], [-0.12, 5.68, 31.63], [-2.66, 5.94, 31.62], [-3.63, 5.06, 29.61], [1.04, 6.87, 29.62], [-0.4, 5.43, 28.18], [-2.74, 5.93, 27.59], [-6.69, 7.53, 48.8], [-1.83, 9.58, 49.48], [-2.92, 8.49, 47.41], [-5.45, 8.77, 47.26], [-6.45, 7.78, 45.31], [-1.79, 9.62, 45.37], [-2.93, 8.49, 43.38], [-5.46, 8.77, 43.38], [-6.43, 7.79, 41.42], [-1.77, 9.64, 41.42], [-2.93, 8.49, 39.45], [-5.46, 8.77, 39.45], [-6.43, 7.79, 37.49], [-1.77, 9.64, 37.49], [-2.93, 8.49, 35.53], [-5.46, 8.77, 35.53], [-6.43, 7.79, 33.57], [-1.77, 9.64, 33.57], [-2.93, 8.49, 31.61], [-5.47, 8.75, 31.61], [-6.38, 7.74, 29.64], [-1.78, 9.61, 29.64], [-2.96, 8.46, 27.72], [-5.52, 8.6, 27.61]], "relaxed_positions_A": [[-0.0, 8.43, 6.52], [-2.11, 6.32, 6.6], [-2.1, 6.33, 9.5], [-0.0, 8.43, 9.49], [-4.21, 4.21, 12.48], [-2.11, 6.32, 12.48], [-2.11, 6.32, 15.46], [-4.21, 4.21, 15.46], [-4.21, 4.21, 18.44], [-2.11, 6.32, 18.44], [-2.02, 6.27, 21.38], [-4.23, 4.28, 21.31], [0.26, 7.94, 25.3], [-1.91, 6.23, 24.08], [-4.22, 8.43, 6.52], [-2.11, 10.53, 6.6], [-6.31, 6.33, 9.5], [-4.22, 8.43, 9.49], [-4.21, 8.43, 12.48], [-6.32, 6.32, 12.48], [-6.32, 6.32, 15.46], [-4.21, 8.43, 15.46], [-4.21, 8.43, 18.44], [-6.32, 6.32, 18.44], [-2.11, 10.43, 21.37], [-4.29, 8.4, 21.59], [-4.22, 7.52, 24.6], [-2.44, 9.12, 26.06], [-4.22, 12.64, 6.52], [2.1, 2.1, 6.6], [-6.31, 10.55, 9.5], [4.21, 4.22, 9.49], [0.0, 0.0, 12.48], [2.11, 2.11, 12.48], [2.11, 2.11, 15.46], [0.0, 0.0, 15.46], [0.0, 0.0, 18.44], [2.11, 2.11, 18.44], [2.17, 2.16, 21.43], [-8.27, 8.39, 21.51], [0.22, 0.67, 25.31], [-5.72, 11.45, 25.81], [-0.0, 4.21, 6.52], [2.1, 6.32, 6.6], [-2.1, 2.12, 9.5], [-0.0, 4.22, 9.49], [0.0, 4.21, 12.48], [-2.11, 2.11, 12.48], [-2.11, 2.11, 15.46], [0.0, 4.21, 15.46], [0.0, 4.21, 18.44], [-2.11, 2.11, 18.44], [2.1, 6.36, 21.45], [0.1, 4.14, 21.37], [-0.03, 4.29, 24.42], [2.2, 6.22, 24.18], [-1.18, 1.88, 48.7], [3.69, 3.93, 49.38], [2.6, 2.84, 47.31], [0.07, 3.13, 47.16], [-0.93, 2.13, 45.21], [3.72, 3.97, 45.27], [2.59, 2.85, 43.28], [0.05, 3.12, 43.28], [-0.92, 2.14, 41.32], [3.74, 3.99, 41.32], [2.59, 2.85, 39.35], [0.05, 3.12, 39.35], [-0.92, 2.14, 37.39], [3.74, 3.99, 37.39], [2.59, 2.85, 35.43], [0.05, 3.12, 35.43], [-0.92, 2.14, 33.47], [3.74, 3.99, 33.47], [2.62, 2.85, 31.46], [0.06, 3.09, 31.51], [-0.91, 2.09, 29.56], [3.74, 3.95, 29.42], [2.42, 2.66, 27.61], [-0.08, 3.05, 27.58], [-3.99, 4.69, 48.7], [0.88, 6.74, 49.38], [-0.21, 5.65, 47.31], [-2.74, 5.94, 47.16], [-3.74, 4.94, 45.21], [0.91, 6.78, 45.27], [-0.22, 5.66, 43.28], [-2.76, 5.93, 43.28], [-3.73, 4.95, 41.32], [0.93, 6.8, 41.32], [-0.22, 5.66, 39.35], [-2.76, 5.93, 39.35], [-3.73, 4.95, 37.39], [0.93, 6.8, 37.39], [-0.22, 5.66, 35.43], [-2.76, 5.93, 35.43], [-3.73, 4.95, 33.47], [0.93, 6.8, 33.47], [-0.22, 5.65, 31.53], [-2.76, 5.93, 31.53], [-3.74, 5.05, 29.54], [0.95, 6.86, 29.54], [-0.53, 5.4, 28.17], [-2.85, 5.97, 27.54], [-6.8, 7.5, 48.7], [-1.93, 9.55, 49.38], [-3.02, 8.46, 47.31], [-5.55, 8.74, 47.16], [-6.55, 7.75, 45.21], [-1.9, 9.59, 45.27], [-3.03, 8.47, 43.28], [-5.57, 8.74, 43.28], [-6.54, 7.76, 41.32], [-1.88, 9.61, 41.32], [-3.03, 8.47, 39.35], [-5.57, 8.74, 39.35], [-6.54, 7.76, 37.39], [-1.88, 9.61, 37.39], [-3.03, 8.47, 35.43], [-5.57, 8.74, 35.43], [-6.54, 7.76, 33.47], [-1.88, 9.61, 33.47], [-3.04, 8.46, 31.51], [-5.58, 8.74, 31.51], [-6.5, 7.79, 29.51], [-1.88, 9.65, 29.58], [-3.07, 8.52, 27.68], [-5.61, 8.61, 27.51]], "largest_force_eV_per_A": 0.05}, "notes_on_the_results": {"warnings": ["The joined cell has rearranged, moving an atom of H in RbH by 2.2 Å, and another search could end elsewhere."]}, "run_times": ["structure search with the learned potential PET-MAD and D3 (128 atoms): 324 s on 16 vCPUs (AMD EPYC).", "r²SCAN+rVV10 potentials and edges of a bulk crystal in our DFT code, 2 runs (2 to 4 atoms): 5 s each on 16 vCPUs (AMD EPYC).", "HSE06 band edges of a bulk crystal in our DFT code, 2 runs (2 to 4 atoms): 5 to 8 s each on 16 vCPUs (AMD EPYC).", "r²SCAN+rVV10 relaxation of a slab in our DFT code, 5 runs (56 to 128 atoms): 22 to 2,120 s each on 16 vCPUs (AMD EPYC, Intel Xeon).", "r²SCAN+rVV10 single point of a slab in our DFT code, 5 runs (56 to 128 atoms): 27 to 126 s each on 16 vCPUs (AMD EPYC, Intel Xeon)."]}